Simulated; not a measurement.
{"material": "Fm-3m ScSb(100) on P2₁2₁2₁ BaGeO₃(001)", "family": "metals on semiconductors and insulators", "design": {"substrate": "BaGeO3", "film": "ScSb", "fit": 1}, "method": "One abrupt interface between two stoichiometric slabs in vacuum, at 0 K, with the film strained to the substrate. Indices are on the axes of each space group's standard setting. Each crystal was relaxed beforehand in r²SCAN+rVV10 in VASP. The learned potential PET-MAD ranked its faces and endings, and with D3 chose the arrangement, and but for magnetic metals and some other magnets set the film's thinning and inner displacements and each slab's far face, which DFT holds as they are. r²SCAN+rVV10 in our DFT code (PAW, 480 eV, dipole correction) relaxed up to 6 Å on each side of the interface, and the same atoms of each slab alone, for up to three pairs of endings. The values are those of the pair with the highest work of separation less the cost of its two cuts, which is the potential's less what the bare slabs gain in DFT. Band edges are those of the unstrained bulk crystals in HSE06, plus any spin–orbit shift from r²SCAN in VASP, lined up by the atoms' potentials in each slab's middle, and followed to the interface along any field there.", "check_against_measurements": {"summary": "The barriers were compared with published measurements on 249 pairs, whatever face was measured and with a pair's two barriers related by its measured gap, and were 0.45 eV off for electrons and 0.53 for holes (root mean square), with the largest misses on wide gaps. Their differences between two substrates under one metal beat predicting none, though for electrons only narrowly without the gaps of over 5 eV, but those between two metals on one substrate didn't: they were 0.44 eV off against 0.38, though 70% of those measured at 0.2 eV or more had the right sign. The works were compared with those of 62 pairs, mostly from liquid drops on ceramics or glass and then raised by 28% (the median by which the solid metals' calculated surface energies exceed their liquids' measured surface tensions), and were 0.76 J/m² too high on average, most of all on nitrides, SiC and diamond, and their differences were worse than predicting none (1.04 against 0.54 J/m²). The dipole is unchecked. Where two metals' barriers were calculated to differ by 0.65 eV or more, the measured difference was typically a third of that, so a ranking of metals is the calculation's, and may not hold in real contacts. The 25 electron barriers that were calculated at 0.6 eV or less, with 1.5 eV or more for holes, were 0.5 eV too low on average. About a fifth of the library was added after this comparison: most of its magnets, ordered alloys and semimetals, every crystal of over 24 atoms, and those with Pr, Nd or a noble gas. Eleven electron barriers with those metals, seven of them Cr's, were then 0.77 eV off, or 0.43 without Cr on BN, which was 2.2 eV too low. Three more were stopped unfinished.", "properties": {"electron barrier": {"bar": "missed, with an error in a change of substrate of 0.63 eV, against a bar of 0.40 and 1.31 for predicting no change", "least_change_taken_as_resolved": "0.65 eV"}, "hole barrier": {"bar": "missed, with an error in a change of substrate of 0.80 eV, against a bar of 0.40 and 1.71 for predicting no change", "least_change_taken_as_resolved": "0.8 eV"}}, "failed": {"a barrier's change between two metals on one substrate": "an error of 0.44 eV, against a bar of 0.40 and 0.38 for predicting no change", "work of separation": "an error in a change of 1.04 J/m², against a bar of 0.45 and 0.54 for predicting no change"}}, "known_limit": "Against measurements of liquid metals on crystals with a gap, this method's works of separation did worse than predicting no change. They are those of ideal, clean faces, and can be many times the measured ones, above all on diamond, SiC and nitrides.", "warnings": ["Nothing tests how far the two crystals would react in time, or whether this interface could be grown. Other faces, endings or oxygen contents can give very different values."], "caution": "Some of these results are doubtful; see the notes after them.", "substrate": {"formula": "BaGeO3", "space_group": "P2_12_12_1", "lattice_lengths_A": [4.594, 5.7, 12.793], "face": "(001)", "cells_in_the_ending": 1, "outer_planes_before_relaxing": "O, Ba at 0.5 Å, GeO at 1.2 Å, O at 1.6 Å", "on_the_relaxed_bare_face": "each element's outermost atom lies at a depth of 0.0 Å for O, 0.4 Å for Ba and 1.1 Å for Ge", "hse06_gap_eV": 5.51, "r2scan_rvv10_gap_without_spin_orbit_coupling_eV": 4.32, "spin_orbit_coupling_included": true, "bare_ionisation_energy_eV": 6.62, "bare_electron_affinity_eV": 1.11}, "film": {"formula": "ScSb", "space_group": "Fm-3m", "lattice_lengths_A": [5.872, 5.872, 5.872], "face": "(100)", "cells_in_the_ending": 1, "outer_planes_before_relaxing": "ScSb, ScSb at 2.9 Å", "on_the_relaxed_bare_face": "each element's outermost atom lies at a depth of 0.0 Å for Sb and 0.3 Å for Sc", "note": "The lattice lengths are the unstrained crystal's, and the bare levels the strained film's.", "bare_work_function_eV": 4.28}, "fit": "6 cells of ScSb(100) on 4 of BaGeO₃(001), with [001] along [010], in 104.7 Å² and 168 atoms; the film is strained by +4.3% and −2.9% in the plane and +0.0% along its normal", "values": {"electron_barrier_eV": 0.61, "hole_barrier_eV": 4.89, "work_of_separation_J_per_m2": 0.7, "shortest_distance_across_A": 2.11, "interface_dipole_eV": 2.55}, "standard_errors": {}, "definitions": {"electron_barrier_eV": "The substrate's conduction edge less the Fermi level.", "hole_barrier_eV": "The Fermi level less the substrate's valence edge.", "work_of_separation_J_per_m2": "The energy to part the interface into two relaxed slabs, with the film still strained.", "shortest_distance_across_A": "The shortest distance between an atom of the substrate and one of the film.", "interface_dipole_eV": "How far joining raises the film's levels against the substrate's, from where a common vacuum level puts them."}, "search": ["the learned potential PET-MAD, with D3's dispersion, relaxed 32 placings, and has a work of separation of 0.81 J/m² for this one", "BaGeO₃ ends, before relaxing and in one cell of its face, in O, Ba at 0.5 Å, GeO at 1.2 Å, O at 1.6 Å", "ScSb ends, before relaxing and in one cell of its face, in ScSb, ScSb at 2.9 Å"], "other_endings": [], "bonding": "shortest distance across 2.11 Å (Sc–O, the film's atom first); contacts within 1.17 times their covalent radii and 0.7 Å of both atoms' shortest: Sc–O 3.8 per nm² at 2.11–2.17 Å, Sb–Ba 7.6 per nm² at 3.39–3.93 Å, Sc–Ba 1.9 per nm² at 3.64–3.67 Å", "structure": {"cell_A": [[0.0, 5.7, 0.0], [-18.375, 0.0, 0.0], [0.0, 0.0, 43.2]], "symbols": "O Ba O Ge O O Ge O Ba O O Ba O Ge O O Ge O Ba O O Ba O Ge O O Ge O Ba O O Ba O Ge O O Ge O Ba O O Ba O Ge O O Ge O Ba O O Ba O Ge O O Ge O Ba O O Ba O Ge O O Ge O Ba O O Ba O Ge O O Ge O Ba O O Ba O Ge O O Ge O Ba O O Ba O Ge O O Ge O Ba O O Ba O Ge O O Ge O Ba O O Ba O Ge O O Ge O Ba O Sc Sb Sc Sb Sc Sb Sc Sb Sc Sb Sc Sb Sc Sb Sc Sb Sc Sb Sc Sb Sc Sb Sc Sb Sc Sb Sc Sb Sc Sb Sc Sb Sc Sb Sc Sb Sc Sb Sc Sb Sc Sb Sc Sb Sc Sb Sc Sb", "substrate_atoms": 120, "positions_from_the_learned_potential_A": [[-12.7, 5.24, 7.28], [-10.48, 1.01, 7.68], [-12.71, 2.3, 8.21], [-13.0, 3.98, 8.4], [-10.2, 4.01, 8.74], [-12.5, 4.43, 10.1], [-10.72, 4.56, 10.36], [-10.43, 0.57, 10.45], [-12.78, 1.8, 11.17], [-10.38, 3.5, 11.67], [-12.61, 0.64, 13.54], [-10.23, 4.67, 14.02], [-12.59, 3.45, 14.67], [-12.29, 1.75, 14.82], [-10.51, 1.65, 15.14], [-12.81, 1.2, 16.46], [-10.0, 1.1, 16.78], [-10.29, 5.1, 16.93], [-12.52, 3.88, 17.58], [-10.31, 2.21, 18.06], [-12.46, 5.06, 19.96], [-10.44, 1.01, 20.39], [-12.82, 2.31, 21.03], [-12.99, 4.02, 21.21], [-10.17, 3.57, 21.91], [-12.54, 4.49, 22.89], [-10.82, 4.38, 23.38], [-10.31, 0.32, 23.34], [-12.83, 1.45, 23.77], [-10.98, 3.26, 24.71], [-8.11, 5.24, 7.28], [-5.88, 1.01, 7.68], [-8.11, 2.3, 8.21], [-8.4, 3.98, 8.4], [-5.61, 4.01, 8.74], [-7.91, 4.43, 10.1], [-6.13, 4.56, 10.36], [-5.83, 0.57, 10.45], [-8.19, 1.8, 11.17], [-5.78, 3.5, 11.67], [-8.02, 0.64, 13.54], [-5.63, 4.67, 14.02], [-7.99, 3.45, 14.67], [-7.7, 1.75, 14.82], [-5.92, 1.65, 15.14], [-8.21, 1.2, 16.46], [-5.4, 1.1, 16.78], [-5.69, 5.1, 16.93], [-7.93, 3.88, 17.58], [-5.72, 2.21, 18.06], [-8.21, 4.92, 20.16], [-5.82, 0.89, 20.38], [-8.02, 2.1, 21.17], [-8.44, 3.76, 21.41], [-5.51, 3.78, 21.75], [-7.86, 4.24, 23.06], [-6.09, 4.41, 23.32], [-5.81, 0.4, 23.23], [-8.12, 1.54, 23.9], [-5.76, 3.31, 24.63], [-3.52, 5.24, 7.28], [-1.29, 1.01, 7.68], [-3.52, 2.3, 8.21], [-3.81, 3.98, 8.4], [-1.01, 4.01, 8.74], [-3.31, 4.43, 10.1], [-1.53, 4.56, 10.36], [-1.24, 0.57, 10.45], [-3.6, 1.8, 11.17], [-1.19, 3.5, 11.67], [-3.42, 0.64, 13.54], [-1.04, 4.67, 14.02], [-3.4, 3.45, 14.67], [-3.11, 1.75, 14.82], [-1.32, 1.65, 15.14], [-3.62, 1.2, 16.46], [-0.81, 1.1, 16.78], [-1.1, 5.1, 16.93], [-3.34, 3.88, 17.58], [-1.13, 2.21, 18.06], [-3.46, 4.89, 20.14], [-1.26, 0.94, 20.37], [-3.48, 2.06, 21.19], [-3.73, 3.76, 21.4], [-0.97, 3.87, 21.67], [-3.17, 4.14, 23.11], [-1.39, 4.43, 23.33], [-1.27, 0.45, 23.29], [-3.62, 1.52, 23.93], [-0.65, 3.44, 24.56], [-17.3, 5.24, 7.28], [-15.07, 1.01, 7.68], [-17.3, 2.3, 8.21], [-17.59, 3.98, 8.4], [-14.79, 4.01, 8.74], [-17.09, 4.43, 10.1], [-15.32, 4.56, 10.36], [-15.02, 0.57, 10.45], [-17.38, 1.8, 11.17], [-14.97, 3.5, 11.67], [-17.21, 0.64, 13.54], [-14.82, 4.67, 14.02], [-17.18, 3.45, 14.67], [-16.89, 1.75, 14.82], [-15.1, 1.65, 15.14], [-17.4, 1.2, 16.46], [-14.59, 1.1, 16.78], [-14.88, 5.1, 16.93], [-17.12, 3.88, 17.58], [-14.91, 2.21, 18.06], [-17.38, 5.04, 19.96], [-15.1, 1.12, 20.3], [-17.26, 2.25, 21.04], [-17.6, 3.92, 21.23], [-14.69, 4.56, 21.53], [-16.99, 4.58, 22.8], [-15.27, 4.26, 23.21], [-14.98, 5.47, 24.44], [-17.28, 1.44, 23.8], [-15.03, 2.58, 23.34], [-11.96, 0.3, 35.62], [-11.95, 3.15, 35.92], [-11.95, 3.15, 32.89], [-11.96, 0.3, 32.8], [-12.04, 0.29, 29.86], [-11.94, 3.14, 29.85], [-11.56, 3.29, 26.7], [-11.87, 0.39, 26.93], [-18.08, 0.3, 35.62], [-18.08, 3.15, 35.92], [-18.08, 3.15, 32.89], [-18.08, 0.3, 32.8], [-18.01, 0.3, 29.87], [-18.09, 3.16, 29.83], [-0.11, 3.41, 26.59], [-18.19, 0.49, 26.96], [-15.02, 3.15, 35.62], [-15.02, 0.3, 35.92], [-15.02, 0.3, 32.89], [-15.02, 3.15, 32.8], [-15.02, 3.1, 29.75], [-15.02, 0.24, 29.8], [-14.99, 5.56, 26.56], [-15.04, 2.78, 26.79], [-5.83, 0.3, 35.62], [-5.83, 3.15, 35.92], [-5.83, 3.15, 32.89], [-5.83, 0.3, 32.8], [-5.83, 0.34, 29.89], [-5.82, 3.2, 29.92], [-5.81, 3.36, 26.71], [-5.84, 0.48, 26.92], [-2.77, 3.15, 35.62], [-2.76, 0.3, 35.92], [-2.77, 0.3, 32.89], [-2.77, 3.15, 32.8], [-2.76, 3.17, 29.92], [-2.77, 0.32, 30.08], [-2.82, 0.33, 27.35], [-2.93, 3.19, 27.01], [-8.89, 3.15, 35.62], [-8.89, 0.3, 35.92], [-8.89, 0.3, 32.89], [-8.89, 3.15, 32.8], [-8.87, 3.15, 29.92], [-8.91, 0.31, 30.07], [-8.86, 0.3, 27.35], [-8.7, 3.17, 27.02]], "relaxed_positions_A": [[-12.7, 5.24, 7.28], [-10.48, 1.01, 7.68], [-12.71, 2.3, 8.21], [-13.0, 3.98, 8.4], [-10.2, 4.01, 8.74], [-12.5, 4.43, 10.1], [-10.72, 4.56, 10.36], [-10.43, 0.57, 10.45], [-12.78, 1.8, 11.17], [-10.38, 3.5, 11.67], [-12.61, 0.64, 13.54], [-10.23, 4.67, 14.02], [-12.59, 3.45, 14.67], [-12.29, 1.75, 14.82], [-10.51, 1.65, 15.14], [-12.81, 1.2, 16.46], [-10.0, 1.1, 16.78], [-10.29, 5.1, 16.93], [-12.52, 3.88, 17.58], [-10.31, 2.21, 18.06], [-12.47, 5.09, 19.9], [-10.45, 1.02, 20.44], [-12.8, 2.35, 20.94], [-12.99, 4.04, 21.17], [-10.17, 3.56, 21.89], [-12.53, 4.5, 22.83], [-10.82, 4.38, 23.36], [-10.3, 0.32, 23.27], [-12.83, 1.46, 23.74], [-11.0, 3.26, 24.67], [-8.11, 5.24, 7.28], [-5.88, 1.01, 7.68], [-8.11, 2.3, 8.21], [-8.4, 3.98, 8.4], [-5.61, 4.01, 8.74], [-7.91, 4.43, 10.1], [-6.13, 4.56, 10.36], [-5.83, 0.57, 10.45], [-8.19, 1.8, 11.17], [-5.78, 3.5, 11.67], [-8.02, 0.64, 13.54], [-5.63, 4.67, 14.02], [-7.99, 3.45, 14.67], [-7.7, 1.75, 14.82], [-5.92, 1.65, 15.14], [-8.21, 1.2, 16.46], [-5.4, 1.1, 16.78], [-5.69, 5.1, 16.93], [-7.93, 3.88, 17.58], [-5.72, 2.21, 18.06], [-8.21, 4.9, 20.12], [-5.83, 0.87, 20.43], [-8.02, 2.1, 21.12], [-8.44, 3.75, 21.39], [-5.5, 3.76, 21.74], [-7.85, 4.23, 23.03], [-6.08, 4.39, 23.32], [-5.8, 0.39, 23.19], [-8.12, 1.52, 23.91], [-5.77, 3.28, 24.61], [-3.52, 5.24, 7.28], [-1.29, 1.01, 7.68], [-3.52, 2.3, 8.21], [-3.81, 3.98, 8.4], [-1.01, 4.01, 8.74], [-3.31, 4.43, 10.1], [-1.53, 4.56, 10.36], [-1.24, 0.57, 10.45], [-3.6, 1.8, 11.17], [-1.19, 3.5, 11.67], [-3.42, 0.64, 13.54], [-1.04, 4.67, 14.02], [-3.4, 3.45, 14.67], [-3.11, 1.75, 14.82], [-1.32, 1.65, 15.14], [-3.62, 1.2, 16.46], [-0.81, 1.1, 16.78], [-1.1, 5.1, 16.93], [-3.34, 3.88, 17.58], [-1.13, 2.21, 18.06], [-3.47, 4.87, 20.1], [-1.27, 0.93, 20.4], [-3.48, 2.05, 21.14], [-3.73, 3.74, 21.38], [-0.97, 3.87, 21.64], [-3.16, 4.12, 23.07], [-1.38, 4.43, 23.31], [-1.28, 0.45, 23.22], [-3.61, 1.51, 23.94], [-0.63, 3.43, 24.52], [-17.3, 5.24, 7.28], [-15.07, 1.01, 7.68], [-17.3, 2.3, 8.21], [-17.59, 3.98, 8.4], [-14.79, 4.01, 8.74], [-17.09, 4.43, 10.1], [-15.32, 4.56, 10.36], [-15.02, 0.57, 10.45], [-17.38, 1.8, 11.17], [-14.97, 3.5, 11.67], [-17.21, 0.64, 13.54], [-14.82, 4.67, 14.02], [-17.18, 3.45, 14.67], [-16.89, 1.75, 14.82], [-15.1, 1.65, 15.14], [-17.4, 1.2, 16.46], [-14.59, 1.1, 16.78], [-14.88, 5.1, 16.93], [-17.12, 3.88, 17.58], [-14.91, 2.21, 18.06], [-17.39, 5.06, 19.9], [-15.09, 1.17, 20.36], [-17.28, 2.26, 20.95], [-17.61, 3.93, 21.18], [-14.69, 4.58, 21.48], [-16.99, 4.59, 22.74], [-15.26, 4.25, 23.17], [-14.98, 5.48, 24.39], [-17.28, 1.43, 23.78], [-15.04, 2.56, 23.2], [-11.96, 0.33, 35.58], [-11.96, 3.18, 35.88], [-11.96, 3.17, 32.86], [-11.96, 0.32, 32.76], [-12.03, 0.31, 29.82], [-11.95, 3.16, 29.82], [-11.59, 3.26, 26.7], [-11.83, 0.38, 26.86], [-18.08, 0.33, 35.58], [-18.08, 3.18, 35.88], [-18.08, 3.17, 32.86], [-18.08, 0.32, 32.76], [-18.02, 0.32, 29.83], [-18.09, 3.18, 29.8], [-0.1, 3.39, 26.58], [-18.23, 0.48, 26.89], [-15.02, 3.18, 35.58], [-15.02, 0.33, 35.88], [-15.02, 0.32, 32.86], [-15.02, 3.17, 32.76], [-15.03, 3.11, 29.71], [-15.02, 0.25, 29.74], [-14.99, 5.61, 26.55], [-15.04, 2.82, 26.7], [-5.83, 0.33, 35.58], [-5.83, 3.18, 35.88], [-5.83, 3.17, 32.86], [-5.83, 0.32, 32.76], [-5.84, 0.36, 29.87], [-5.83, 3.21, 29.88], [-5.82, 3.33, 26.72], [-5.84, 0.46, 26.85], [-2.77, 3.18, 35.58], [-2.77, 0.33, 35.88], [-2.77, 0.32, 32.86], [-2.77, 3.17, 32.76], [-2.77, 3.2, 29.9], [-2.77, 0.35, 30.02], [-2.83, 0.38, 27.31], [-2.92, 3.24, 26.98], [-8.9, 3.18, 35.58], [-8.89, 0.33, 35.88], [-8.89, 0.32, 32.86], [-8.9, 3.17, 32.76], [-8.88, 3.18, 29.9], [-8.9, 0.33, 30.02], [-8.85, 0.34, 27.3], [-8.73, 3.2, 26.99]], "largest_force_eV_per_A": 0.06}, "notes_on_the_results": {"warnings": ["The joined cell has rearranged, moving an atom of O in BaGeO₃ by 1.6 Å, and another search could end elsewhere."]}, "run_times": ["structure search with the learned potential PET-MAD and D3 (168 atoms): 389 s on 16 vCPUs (AMD EPYC).", "r²SCAN+rVV10 potentials and edges of a bulk crystal in our DFT code (20 atoms): 19 s on 16 vCPUs (AMD EPYC).", "HSE06 band edges of a bulk crystal in our DFT code (20 atoms): 12 s on 60 vCPUs (AMD EPYC).", "r²SCAN+rVV10 relaxation of a slab in our DFT code, 3 runs (48 to 168 atoms): 65 to 826 s each on 16 vCPUs (Intel Xeon).", "r²SCAN+rVV10 single point of a slab in our DFT code, 3 runs (48 to 168 atoms): 39 to 505 s each on 16 vCPUs (Intel Xeon)."]}